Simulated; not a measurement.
{"series": "Ordered monolayers: R–PO(OH)₂ → RPO₃H* + H*; bare tetragonal SrTiO₃(001), TiO₂-ended; 3.30 molecules per nm²", "what_changes": "the tail", "about": "These values are gathered from the members' own records, and the series may have further members that aren't given here. A pair of members is compared in the methods that have both. The methods disagree on it if two put it in opposite orders, each by more than any stated margin, and it's otherwise too close to tell if one is within that margin. Signs are counted likewise. A percentage is null where the mean size is within the margin. Agreement between methods doesn't show that they're right.", "quantities": [{"quantity": "the energy of the equation, per molecule, in eV", "methods_and_checks": ["Plane-wave PAW DFT in VASP 6.6.1, at 0 K with no vibrations. rev-vdW-DF2 relaxed the structures, and r²SCAN+rVV10, optB88-vdW and BEEF-vdW are single points on those. These calculations missed our marks against measured monolayers, as their changes of work function are off by 69 to 87%, mostly too negative, and their energies are unchecked. A second, harder search of 55 random layers found a packing over 0.1 eV lower for 3 of them, by up to 0.3 eV (16%). It moved their changes of work function, which depend strongly on the packing, by about 0.14 eV (12%) on average, and by up to 1.6 eV."], "members": [{"member": "R = butyl", "rev-vdW-DF2": -3.38, "r²SCAN+rVV10": -3.73, "optB88-vdW": -3.67, "BEEF-vdW": -2.9}, {"member": "R = phenyl", "rev-vdW-DF2": -3.33, "r²SCAN+rVV10": -3.68, "optB88-vdW": -3.6, "BEEF-vdW": -2.9}, {"member": "R = octyl", "rev-vdW-DF2": -3.68, "r²SCAN+rVV10": -4.02, "optB88-vdW": -4.11, "BEEF-vdW": -3.16}, {"member": "R = 1H,1H,2H,2H-perfluorodecyl", "rev-vdW-DF2": -3.68, "r²SCAN+rVV10": -4.22, "optB88-vdW": -4.34, "BEEF-vdW": -3.44}, {"member": "R = dodecyl", "rev-vdW-DF2": -4.04, "r²SCAN+rVV10": -4.39, "optB88-vdW": -4.61, "BEEF-vdW": -3.46}, {"member": "R = octadecyl", "rev-vdW-DF2": -4.57, "r²SCAN+rVV10": -4.92, "optB88-vdW": -5.35, "BEEF-vdW": -3.87}], "agreement": {"margin": 0.1, "all methods": {"on_each_member's_sign": {"agree": 6, "disagree": 0}, "on_each_pair's_order": {"agree": 12, "disagree": 0, "too_close_to_tell": 3}}, "r²SCAN+rVV10 against rev-vdW-DF2": {"on_each_member's_sign": {"agree": 6, "disagree": 0}, "on_each_pair's_order": {"agree": 13, "disagree": 0, "too_close_to_tell": 2}, "mean_difference": -0.38, "mean_absolute_difference_as_percent_of_the_mean_size": 10.1, "mean_absolute_difference_in_changes_between_members_as_percent_of_their_mean_size": 12.2}, "optB88-vdW against rev-vdW-DF2": {"on_each_member's_sign": {"agree": 6, "disagree": 0}, "on_each_pair's_order": {"agree": 13, "disagree": 0, "too_close_to_tell": 2}, "mean_difference": -0.5, "mean_absolute_difference_as_percent_of_the_mean_size": 13.2, "mean_absolute_difference_in_changes_between_members_as_percent_of_their_mean_size": 46.5}, "BEEF-vdW against rev-vdW-DF2": {"on_each_member's_sign": {"agree": 6, "disagree": 0}, "on_each_pair's_order": {"agree": 12, "disagree": 0, "too_close_to_tell": 3}, "mean_difference": 0.492, "mean_absolute_difference_as_percent_of_the_mean_size": 13.0, "mean_absolute_difference_in_changes_between_members_as_percent_of_their_mean_size": 34.1}}}, {"quantity": "the change of work function, in eV", "methods_and_checks": ["Plane-wave PAW DFT in VASP 6.6.1, at 0 K with no vibrations. rev-vdW-DF2 relaxed the structures, and r²SCAN+rVV10, optB88-vdW and BEEF-vdW are single points on those. These calculations missed our marks against measured monolayers, as their changes of work function are off by 69 to 87%, mostly too negative, and their energies are unchecked. A second, harder search of 55 random layers found a packing over 0.1 eV lower for 3 of them, by up to 0.3 eV (16%). It moved their changes of work function, which depend strongly on the packing, by about 0.14 eV (12%) on average, and by up to 1.6 eV."], "members": [{"member": "R = butyl", "rev-vdW-DF2": -0.89, "r²SCAN+rVV10": -0.82, "optB88-vdW": -0.88, "BEEF-vdW": -0.83}, {"member": "R = phenyl", "rev-vdW-DF2": -1.12, "r²SCAN+rVV10": -1.05, "optB88-vdW": -1.12, "BEEF-vdW": -1.05}, {"member": "R = octyl", "rev-vdW-DF2": -0.92, "r²SCAN+rVV10": -0.84, "optB88-vdW": -0.91, "BEEF-vdW": -0.85}, {"member": "R = 1H,1H,2H,2H-perfluorodecyl", "rev-vdW-DF2": 0.96, "r²SCAN+rVV10": 1.06, "optB88-vdW": 0.98, "BEEF-vdW": 1.04}, {"member": "R = dodecyl", "rev-vdW-DF2": -0.9, "r²SCAN+rVV10": -0.83, "optB88-vdW": -0.89, "BEEF-vdW": -0.84}, {"member": "R = octadecyl", "rev-vdW-DF2": -0.89, "r²SCAN+rVV10": -0.82, "optB88-vdW": -0.88, "BEEF-vdW": -0.83}], "agreement": {"margin": 0.3, "all methods": {"on_each_member's_sign": {"agree": 6, "disagree": 0}, "on_each_pair's_order": {"agree": 5, "disagree": 0, "too_close_to_tell": 10}}, "r²SCAN+rVV10 against rev-vdW-DF2": {"on_each_member's_sign": {"agree": 6, "disagree": 0}, "on_each_pair's_order": {"agree": 5, "disagree": 0, "too_close_to_tell": 10}, "mean_difference": 0.0767, "mean_absolute_difference_as_percent_of_the_mean_size": 8.1, "mean_absolute_difference_in_changes_between_members_as_percent_of_their_mean_size": 1.7}, "optB88-vdW against rev-vdW-DF2": {"on_each_member's_sign": {"agree": 6, "disagree": 0}, "on_each_pair's_order": {"agree": 5, "disagree": 0, "too_close_to_tell": 10}, "mean_difference": 0.01, "mean_absolute_difference_as_percent_of_the_mean_size": 1.1, "mean_absolute_difference_in_changes_between_members_as_percent_of_their_mean_size": 1.0}, "BEEF-vdW against rev-vdW-DF2": {"on_each_member's_sign": {"agree": 6, "disagree": 0}, "on_each_pair's_order": {"agree": 5, "disagree": 0, "too_close_to_tell": 10}, "mean_difference": 0.0667, "mean_absolute_difference_as_percent_of_the_mean_size": 7.0, "mean_absolute_difference_in_changes_between_members_as_percent_of_their_mean_size": 1.3}}}]}